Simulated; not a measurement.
{"subject": "a clean grain boundary", "material": "Si (diamond)", "boundary": "Σ75 (7-51)[11-2] symmetric tilt boundary", "method": "Plane-wave PAW DFT in our DFT code, at 0 K, without vibrations or spin–orbit coupling. The cell is a periodic bicrystal of 96 atoms, with two equivalent boundaries about 15 Å apart. r²SCAN relaxed its atoms (to 0.01 eV/Å, from a shaken start in place of the program's test for saddles) and its third vector, with the other two held at r²SCAN's bulk lattice. The boundary's energy is the bicrystal's excess over the perfect crystal, on the same k-points in the plane. The work of separation is the energy to part one boundary into two faces in the same repeat, so it has no plastic work and no larger reconstruction. The faces are as the cut leaves them, and may keep part of the boundary. r²SCAN relaxed the faces on a coarser mesh, and their energy is on the bicrystal's. The values in HSE06 and PBEsol are single points on r²SCAN's structures, scaled evenly to each method's own bulk volume. The bicrystal's mesh has 8 k-points (5 in HSE06), a Gaussian smearing of 0.01 eV is extrapolated to none, and the smooth cutoff's middle is 450 eV in r²SCAN, 300 eV in HSE06 and 450 eV in PBEsol. The search for lower electronic states was on for these energies.", "search": "Potentials only proposed the structures. 860 trials, many with annealing, varied the grains' slide and the boundary's number of atoms, in repeats of up to 2 coincidence cells. Most ran on Tersoff's and Kumagai's potentials for silicon, scaled to this lattice, and the learned potential PET-MAD ranked the best. The first two searches, which were independent, ended on the same energy. r²SCAN relaxed 2 candidates, and this is the lowest that ended soundly, or the simplest within 0.003 J/m² plus 0.7% of it. The cut is the weakest that the potential found among 69 flat and wavy ones, with the two weakest compared in r²SCAN.", "lab_check": "Our energies of semiconductors' boundaries have no lab check, as we found no usable measurement in Si or Ge.", "our_tests": "These are of samples from all our crystals. Of 62 boundaries searched again, about three times as long and from other seeds, 4 fell by 3 to 5% in energy and no other by over 1%. In 30, grains 1.7 times as thick changed the energy by 1.3% on average (at most 6.5%), and the excess volume by 0.03 Å (10% of its mean). Relaxing 13 again, with no symmetry and the program's own tolerances and test for saddles, left 12 within 0.5%, while one grain of the other transformed. On six, VASP's r²SCAN was within 3% of our DFT code's in the work of separation, and in the energy within 4%, or 0.003 J/m² for a twin of 0.02.", "doubts": ["Its work of separation is an upper bound, as a larger repeat or a further search may find a weaker cut.", "Some of these results are doubtful; see the notes after them."], "geometry": {"relation": "The upper grain is the lower one turned by 180° about the boundary's normal.", "disorientation_deg": 23.1, "lower_grain's_directions": {"x": "[11-2]", "y": "[354]"}, "r²SCAN_lattice_constants_A": [5.444, 5.444, 5.444], "in_series": ["symmetric tilt about [11-2], at 23.1° (the tilt angle, which is 0° on (1-10))"]}, "boundary_energy_J_m2": {"r²SCAN": 0.507, "HSE06": 0.498, "PBEsol": 0.43}, "work_of_separation_J_m2": {"r²SCAN": 2.96, "HSE06": 2.99, "PBEsol": 2.8}, "agreement": "The methods agree on the sign of the boundary's energy, and span 15% of r²SCAN's value. The methods agree on the sign of the work of separation, and span 6% of r²SCAN's value.", "r²SCAN_form": {"about": "A bond joins atoms within 2.95 Å. An atom is disturbed if its nearest shells, of twelve or more atoms, lie, as a root mean square, over a tenth of the shortest bond from their places in either grain. A hole's radius is the distance from its middle to the nearest nucleus. Counts are for one boundary.", "excess_volume_A3_per_A2": 0.04, "repeat_in_coincidence_cells": 1, "repeat's_area_A2": 64.2, "the_boundary's_plane_is": "no mirror or glide plane", "disturbed_atoms_per_nm2": 32.7, "net_bonds_missing_per_nm2": 0.0, "bonds_cut_in_separation_per_nm2": 10.9, "shortest_distances_A": {"bicrystal": {"Si–Si": 2.31}, "bulk": {"Si–Si": 2.36}}, "roomiest_hole's_radius_A": {"bicrystal": 2.7, "bulk": 2.36}}, "r²SCAN_sites": {"about": "The 12 most disturbed of the boundary's unlike sites, and then the bulk's.", "columns": ["element", "height_over_the_boundary_A", "in_each_repeat", "bonds", "shortest_bond_A", "mean_bond_A", "voronoi_volume_A3", "bader_charge_e"], "rows": [["Si", -0.23, 1, 4, 2.32, 2.35, 20.9, -0.05], ["Si", -0.51, 1, 4, 2.32, 2.35, 20.7, -0.08], ["Si", 1.64, 1, 4, 2.32, 2.35, 20.5, 0.0], ["Si", 0.52, 1, 4, 2.32, 2.35, 19.9, -0.03], ["Si", 1.81, 1, 4, 2.34, 2.35, 21.5, -0.05], ["Si", 0.7, 1, 4, 2.31, 2.33, 19.3, -0.04], ["Si", 0.73, 1, 4, 2.33, 2.38, 21.6, 0.02], ["Si", -1.2, 1, 4, 2.32, 2.33, 19.4, -0.01], ["Si", -1.08, 1, 4, 2.31, 2.32, 18.9, -0.03], ["Si", -1.24, 1, 4, 2.35, 2.39, 21.4, 0.02], ["Si", -2.3, 1, 4, 2.32, 2.35, 20.3, 0.01], ["Si", 0.88, 1, 4, 2.37, 2.39, 21.2, 0.02], ["Si", "bulk", null, 4, 2.36, 2.36, 20.2, 0.0]]}, "band_edges_eV": {"about": "The bicrystal's levels are of its sampled k-points alone, which can miss their extremes by tenths of an eV, and a level within about 0.05 eV of an edge can't be told from it. The grains' edges are the perfect crystal's, aligned by the potentials at the atoms in their middles, and where the grains differ, the edge nearer to midgap is taken, and their offset alone narrows the cell's gap. A level beyond its edge, or a gap wider than the crystal's, comes from that sampling or the thin grains, and means only that no level was found in the gap there.", "r²SCAN": {"gap": 1.02, "the_perfect_crystal's_gap": 0.8, "highest_filled_level_over_the_valence_edge": -0.07, "lowest_empty_level_over_the_conduction_edge": 0.16}, "HSE06": {"gap": 1.41, "the_perfect_crystal's_gap": 1.14, "highest_filled_level_over_the_valence_edge": -0.07, "lowest_empty_level_over_the_conduction_edge": 0.21}, "PBEsol": {"gap": 0.73, "the_perfect_crystal's_gap": 0.5, "highest_filled_level_over_the_valence_edge": -0.07, "lowest_empty_level_over_the_conduction_edge": 0.17}}, "r²SCAN_other_forms": [{"repeat_in_coincidence_cells": 2, "boundary_energy_J_m2": 0.588, "excess_volume_A3_per_A2": 0.05}], "r²SCAN_structure": {"about": "The relaxed bicrystal, in Cartesian Å. One boundary lies at z = 15.13, and the other at about 0.", "cell": [[6.668, 0.0, 0.0], [-3.334, 9.624, 0.0], [0.0, 0.0, 30.26]], "atoms": ["Si 1.28 8.90 0.52", "Si 0.04 0.29 0.70", "Si 0.01 2.62 0.73", "Si 2.30 3.19 0.88", "Si 2.30 5.43 1.64", "Si 4.43 6.41 1.81", "Si -2.22 8.69 2.39", "Si 0.06 9.31 2.47", "Si 3.37 2.05 2.69", "Si 5.57 2.92 2.83", "Si -1.06 5.20 3.44", "Si 1.15 5.89 3.64", "Si 1.17 8.20 4.19", "Si 3.35 9.06 4.39", "Si 0.01 1.77 4.62", "Si 2.26 2.47 4.75", "Si 2.28 4.75 5.34", "Si 4.47 5.58 5.49", "Si -2.19 7.87 6.07", "Si 0.04 8.60 6.22", "Si 3.37 1.33 6.50", "Si 5.57 2.14 6.67", "Si -1.08 4.43 7.21", "Si 1.16 5.15 7.39", "Si 1.15 7.44 7.94", "Si 3.36 8.25 8.11", "Si 0.02 0.98 8.40", "Si 2.25 1.72 8.54", "Si 2.27 4.01 9.13", "Si 4.48 4.81 9.26", "Si -2.20 7.09 9.85", "Si 0.04 7.81 9.99", "Si 3.38 0.53 10.21", "Si 5.56 1.37 10.42", "Si -1.07 3.68 10.99", "Si 1.16 4.40 11.19", "Si 1.13 6.68 11.80", "Si 3.36 7.48 11.91", "Si 0.01 0.20 12.11", "Si 2.25 0.92 12.19", "Si 2.36 3.19 12.83", "Si 4.50 4.12 13.05", "Si 4.40 6.38 13.76", "Si 0.00 7.04 13.89", "Si -0.05 9.39 13.93", "Si 5.45 0.59 14.05", "Si 5.64 2.84 14.61", "Si 1.34 2.87 14.90", "Si 2.05 0.72 15.65", "Si 3.29 9.34 15.83", "Si 3.32 7.00 15.86", "Si 1.03 6.44 16.01", "Si 1.03 4.20 16.77", "Si -1.10 3.22 16.94", "Si 5.55 0.94 17.52", "Si 3.28 0.31 17.60", "Si -0.04 7.58 17.82", "Si -2.24 6.70 17.96", "Si 4.40 4.43 18.57", "Si 2.18 3.73 18.77", "Si 2.17 1.43 19.32", "Si -0.02 0.57 19.52", "Si 3.32 7.85 19.75", "Si 1.07 7.16 19.88", "Si 1.06 4.87 20.47", "Si -1.14 4.04 20.62", "Si 5.53 1.76 21.20", "Si 3.29 1.02 21.35", "Si -0.03 8.30 21.63", "Si -2.24 7.48 21.80", "Si 4.41 5.20 22.34", "Si 2.17 4.48 22.52", "Si 2.18 2.19 23.07", "Si -0.03 1.37 23.24", "Si 3.31 8.65 23.53", "Si 1.09 7.90 23.67", "Si 1.07 5.61 24.26", "Si -1.15 4.81 24.39", "Si 5.53 2.54 24.98", "Si 3.29 1.81 25.12", "Si -0.04 9.09 25.34", "Si -2.23 8.25 25.55", "Si 4.40 5.95 26.12", "Si 2.17 5.22 26.32", "Si 2.20 2.94 26.93", "Si -0.02 2.14 27.04", "Si 3.33 9.42 27.24", "Si 1.08 8.70 27.32", "Si 0.98 6.43 27.96", "Si -1.17 5.51 28.18", "Si -1.07 3.24 28.89", "Si 3.33 2.58 29.02", "Si 3.38 0.24 29.06", "Si -2.12 9.03 29.18", "Si -2.30 6.79 29.74", "Si 1.99 6.75 30.03"]}, "notes_on_the_results": {"doubts": ["On average its cut runs about 2 Å to one side of the boundary's plane, so one face may keep most or all of the boundary.", "In r²SCAN, HSE06 and PBEsol the cleaved cell is spin-polarised."]}, "run_times": ["search for the boundary's low forms, on Tersoff's potential for silicon (in LAMMPS) and the learned potential PET-MAD: 402 s on 16 vCPUs (Intel Xeon).", "search for the boundary's low forms, on Kumagai's potential for silicon (in LAMMPS) and the learned potential PET-MAD: 677 s on 16 vCPUs (AMD EPYC).", "r²SCAN relaxation of the bulk, in our DFT code (2 atoms): 4 s on 16 vCPUs (AMD EPYC).", "r²SCAN relaxation of one form of the boundary, with single points of it and of the perfect crystal, in our DFT code, 2 runs (96 to 192 atoms): 55 to 75 s each on 16 vCPUs (AMD EPYC).", "r²SCAN single points of the bicrystal and the perfect crystal, in our DFT code (96 atoms): 89 s on 16 vCPUs (AMD EPYC).", "search for the weakest cut, on the learned potential PET-MAD (96 atoms): 59 s on 16 vCPUs (Intel Xeon).", "r²SCAN relaxation and single point of the cleaved cell, in our DFT code, 2 runs (96 atoms): 380 to 672 s each on 16 vCPUs (AMD EPYC).", "HSE06 relaxation of the bulk, in our DFT code (2 atoms): 17 s on 16 vCPUs (AMD EPYC).", "HSE06 single points of the bicrystal and the perfect crystal, in our DFT code (96 atoms): 21 s on one H200.", "HSE06 single point of the cleaved cell, in our DFT code (96 atoms): 20 s on one H200.", "PBEsol relaxation of the bulk, in our DFT code (2 atoms): 4 s on 16 vCPUs (AMD EPYC).", "PBEsol single points of the bicrystal and the perfect crystal, in our DFT code (96 atoms): 74 s on 16 vCPUs (Intel Xeon).", "PBEsol single point of the cleaved cell, in our DFT code (96 atoms): 78 s on 16 vCPUs (AMD EPYC).", "r²SCAN single points of the bicrystal and the perfect crystal, in our DFT code (192 atoms): 43 s on 32 vCPUs (AMD EPYC)."]}